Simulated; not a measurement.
{"formula": "Cs2Ag2GeS4", "space_group": "Fddd", "property": "effective masses", "method": {"name": "r²SCAN+rVV10 without spin–orbit coupling or phonons, as the bare bands' conductivity masses, averaged over each edge's carriers at 300 K", "program": "The DFT code and BoltzTraP2 26.3.1", "known_error": "In our tests against HSE06 with spin–orbit coupling, r²SCAN's mean masses were 8% off for the electrons of 12 semiconductors and 13% off for the holes of nine, which were mostly too light."}, "notes": ["A carrier's mass is the harmonic mean over directions.", "The distance to the next band is the least at one k-point, among the states within 0.1 eV of the edge.", "Coordinates of k are in the reciprocal axes of the conventional cell.", "The remaining notes are on the crystal's structure and ground state.", "r²SCAN+rVV10 puts Cu's and Ag's filled d levels too high, so such a compound's gap is typically 0.6 to 1.1 eV too narrow, and can close."], "values": {"electron_mass_mₑ": 0.38, "electron_masses_by_direction_mₑ": {"along c": 0.33, "along b": 0.41, "along a": 0.42}, "electron_density_of_states_mass_mₑ": 0.37, "effective_density_of_conduction_states_at_300_K_per_cm3": 5.7e+18, "conduction_bottom_at": "Γ", "distance_to_the_next_conduction_band_eV": 0.8, "hole_mass_mₑ": 1.7, "hole_masses_by_direction_mₑ": {"along c": 0.81, "along b": 2.5, "along a": 5.8}, "hole_density_of_states_mass_mₑ": 3.1, "effective_density_of_valence_states_at_300_K_per_cm3": 1.4e+20, "valence_top_at": "near k = (0.2, 0, 0)", "distance_to_the_next_valence_band_eV": 0.0}, "structure": {"origin_choice": 2, "cell": {"a": 6.341, "b": 13.957, "c": 23.157}, "sites": [["Cs", "16g", 0.125, 0.125, 0.3098], ["Ag", "16g", 0.125, 0.125, 0.5609], ["Ge", "8a", 0.125, 0.125, 0.125], ["S", "32h", 0.0693, 0.2786, 0.4312]], "relaxed_in": "r²SCAN+rVV10", "starting_structure": "a guess, made by putting other elements into another crystal's structure, and relaxing or resizing it with learned potentials"}, "ground_state": {"method": "r²SCAN+rVV10", "program": "dft", "energy_above_hull_meV_per_atom": 0, "magnetic_order": "none"}, "run_times": {"this_property": ["r²SCAN+rVV10 single point with band energies, 5 runs (18 atoms, 20 k-points): from 15 s (bands at 37 k-points) to 54 s (bands at 320 k-points) on 16 vCPUs, summing to 3.0 min.", "r²SCAN+rVV10 single point with band energies (18 atoms, 20 k-points, bands at 1 k-point): 21 s on 4 vCPUs (Intel Xeon).", "BoltzTraP2, band interpolation and Boltzmann transport (18 atoms, 6 bands, 446 irreducible k-points): 4 s on 4 vCPUs (Intel Xeon).", "Together these used 49 vCPU-minutes."]}}